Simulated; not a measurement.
{"material": "R-3m PtCoO₂(0001) on Pmn2₁ Cu₂HgSiS₄(010)", "family": "metals on semiconductors and insulators", "design": {"substrate": "Cu2HgSiS4", "film": "PtCoO2", "fit": 1}, "method": "One abrupt interface between two stoichiometric slabs in vacuum, at 0 K, with the film strained to the substrate. Indices are on the axes of each space group's standard setting. Each crystal was relaxed beforehand in r²SCAN+rVV10 in VASP. The learned potential PET-MAD ranked its faces and endings, and with D3 chose the arrangement, and but for magnetic metals and some other magnets set the film's thinning and inner displacements and each slab's far face, which DFT holds as they are. r²SCAN+rVV10 in our DFT code (PAW, 480 eV, dipole correction) relaxed up to 6 Å on each side of the interface, and the same atoms of each slab alone, for up to three pairs of endings. The values are those of the pair with the highest work of separation less the cost of its two cuts, which is the potential's less what the bare slabs gain in DFT. Band edges are those of the unstrained bulk crystals in HSE06, plus any spin–orbit shift from r²SCAN in VASP, lined up by the atoms' potentials in each slab's middle, and followed to the interface along any field there.", "check_against_measurements": {"summary": "The barriers were compared with published measurements on 249 pairs, whatever face was measured and with a pair's two barriers related by its measured gap, and were 0.45 eV off for electrons and 0.53 for holes (root mean square), with the largest misses on wide gaps. Their differences between two substrates under one metal beat predicting none, though for electrons only narrowly without the gaps of over 5 eV, but those between two metals on one substrate didn't: they were 0.44 eV off against 0.38, though 70% of those measured at 0.2 eV or more had the right sign. The works were compared with those of 62 pairs, mostly from liquid drops on ceramics or glass and then raised by 28% (the median by which the solid metals' calculated surface energies exceed their liquids' measured surface tensions), and were 0.76 J/m² too high on average, most of all on nitrides, SiC and diamond, and their differences were worse than predicting none (1.04 against 0.54 J/m²). The dipole is unchecked. Where two metals' barriers were calculated to differ by 0.65 eV or more, the measured difference was typically a third of that, so a ranking of metals is the calculation's, and may not hold in real contacts. The 25 electron barriers that were calculated at 0.6 eV or less, with 1.5 eV or more for holes, were 0.5 eV too low on average. About a fifth of the library was added after this comparison: most of its magnets, ordered alloys and semimetals, every crystal of over 24 atoms, and those with Pr, Nd or a noble gas. Eleven electron barriers with those metals, seven of them Cr's, were then 0.77 eV off, or 0.43 without Cr on BN, which was 2.2 eV too low. Three more were stopped unfinished.", "properties": {"electron barrier": {"bar": "missed, with an error in a change of substrate of 0.63 eV, against a bar of 0.40 and 1.31 for predicting no change", "least_change_taken_as_resolved": "0.65 eV"}, "hole barrier": {"bar": "missed, with an error in a change of substrate of 0.80 eV, against a bar of 0.40 and 1.71 for predicting no change", "least_change_taken_as_resolved": "0.8 eV"}}, "failed": {"a barrier's change between two metals on one substrate": "an error of 0.44 eV, against a bar of 0.40 and 0.38 for predicting no change", "work of separation": "an error in a change of 1.04 J/m², against a bar of 0.45 and 0.54 for predicting no change"}}, "known_limit": "Against measurements of liquid metals on crystals with a gap, this method's works of separation did worse than predicting no change. They are those of ideal, clean faces, and can be many times the measured ones, above all on diamond, SiC and nitrides.", "warnings": ["Nothing tests how far the two crystals would react in time, or whether this interface could be grown. Other faces, endings or oxygen contents can give very different values."], "substrate": {"formula": "Cu2HgSiS4", "space_group": "Pmn2_1", "lattice_lengths_A": [7.58, 6.42, 6.249], "face": "(010)", "cells_in_the_ending": 1, "outer_planes_before_relaxing": "Cu₂S₂, SiS at 0.9 Å, HgS at 1.2 Å", "on_the_relaxed_bare_face": "each element's outermost atom lies at a depth of 0.0 Å for S, 0.8 Å for Cu, 1.0 Å for Si and 1.2 Å for Hg", "hse06_gap_eV": 1.64, "r2scan_rvv10_gap_without_spin_orbit_coupling_eV": 0.74, "spin_orbit_coupling_included": true, "bare_ionisation_energy_eV": 5.91, "bare_electron_affinity_eV": 4.27}, "film": {"formula": "PtCoO2", "space_group": "R-3m", "lattice_lengths_A": [2.815, 2.815, 17.819], "face": "(0001)", "cells_in_the_ending": 1, "outer_planes_before_relaxing": "Pt, O at 2.0 Å, Co at 3.0 Å", "on_the_relaxed_bare_face": "each element's outermost atom lies at a depth of 0.0 Å for Pt, 2.0 Å for O and 3.0 Å for Co", "note": "The lattice lengths are the unstrained crystal's, and the bare levels the strained film's.", "bare_work_function_eV": 5.3}, "fit": "14 cells of PtCoO₂(0001) on 2 of Cu₂HgSiS₄(010), with [41-50] along [100], in 94.7 Å² and 240 atoms; the film is strained by +1.8% and −3.1% in the plane and +0.5% along its normal", "values": {"electron_barrier_eV": 0.83, "hole_barrier_eV": 0.81, "work_of_separation_J_per_m2": 2.57, "shortest_distance_across_A": 2.24, "interface_dipole_eV": 0.2}, "standard_errors": {}, "definitions": {"electron_barrier_eV": "The substrate's conduction edge less the Fermi level.", "hole_barrier_eV": "The Fermi level less the substrate's valence edge.", "work_of_separation_J_per_m2": "The energy to part the interface into two relaxed slabs, with the film still strained.", "shortest_distance_across_A": "The shortest distance between an atom of the substrate and one of the film.", "interface_dipole_eV": "How far joining raises the film's levels against the substrate's, from where a common vacuum level puts them."}, "search": ["the learned potential PET-MAD, with D3's dispersion, relaxed 32 placings of 2 pairs of endings, and has a work of separation of 2.50 J/m² for this one", "Cu₂HgSiS₄ ends, before relaxing and in one cell of its face, in Cu₂S₂, SiS at 0.9 Å, HgS at 1.2 Å", "PtCoO₂ ends, before relaxing and in one cell of its face, in Pt, O at 2.0 Å, Co at 3.0 Å"], "other_endings": [], "bonding": "shortest distance across 2.24 Å (Pt–S, the film's atom first); contacts within 1.17 times their covalent radii and 0.7 Å of both atoms' shortest: Pt–S 7.4 per nm² at 2.24–2.34 Å, Pt–Cu 6.3 per nm² at 2.52–2.62 Å, Pt–Hg 1.1 per nm² at 2.63 Å", "structure": {"cell_A": [[0.0, 7.58, 0.0], [-12.498, 0.0, 0.0], [0.0, 0.0, 50.4]], "symbols": "S S Cu Cu S Si Hg S S Hg Si S Cu Cu S S S S Cu Cu S Si Hg S S Hg Si S Cu Cu S S S S Cu Cu S Si Hg S S Hg Si S Cu Cu S S S S Cu Cu S Si Hg S S Hg Si S Cu Cu S S S S Cu Cu S Si Hg S S Hg Si S Cu Cu S S S S Cu Cu S Si Hg S S Hg Si S Cu Cu S S S S Cu Cu S Si Hg S S Hg Si S Cu Cu S S S S Cu Cu S Si Hg S S Hg Si S Cu Cu S S O Co O Pt O Co O Pt O Co O Pt O Co O Pt O Co O Pt O Co O Pt O Co O Pt O Co O Pt O Co O Pt O Co O Pt O Co O Pt O Co O Pt O Co O Pt O Co O Pt O Co O Pt O Co O Pt O Co O Pt O Co O Pt O Co O Pt O Co O Pt O Co O Pt O Co O Pt O Co O Pt O Co O Pt O Co O Pt O Co O Pt O Co O Pt O Co O Pt", "substrate_atoms": 128, "positions_from_the_learned_potential_A": [[-0.88, 1.7, 7.41], [-0.89, 5.9, 7.4], [-2.95, 1.82, 8.17], [-2.96, 5.77, 8.16], [-4.21, 0.01, 8.04], [-0.08, 0.01, 8.41], [-6.31, 3.81, 8.58], [-3.75, 3.79, 8.8], [-0.52, 0.0, 10.53], [-3.07, 0.0, 10.49], [-3.15, 3.8, 10.86], [-1.02, 3.79, 11.02], [-6.25, 1.87, 11.71], [-6.24, 5.71, 11.71], [-3.97, 2.07, 11.82], [-3.97, 5.52, 11.82], [-0.85, 1.69, 13.85], [-0.85, 5.89, 13.85], [-3.12, 1.91, 13.95], [-3.12, 5.67, 13.95], [-4.14, 0.0, 14.68], [-0.02, 0.0, 14.87], [-6.21, 3.79, 15.06], [-3.67, 3.79, 15.13], [-0.55, 0.0, 16.96], [-3.08, 0.0, 17.02], [-3.15, 3.79, 17.21], [-1.02, 3.79, 17.41], [-6.24, 1.88, 18.14], [-6.24, 5.7, 18.14], [-3.97, 2.1, 18.23], [-3.97, 5.48, 18.23], [-0.85, 1.69, 20.27], [-0.85, 5.89, 20.27], [-3.12, 1.91, 20.37], [-3.12, 5.67, 20.37], [-4.14, 0.0, 21.1], [-0.02, 0.0, 21.29], [-6.21, 3.79, 21.48], [-3.67, 3.79, 21.55], [-0.55, 0.0, 23.38], [-3.08, 0.0, 23.44], [-3.15, 3.79, 23.63], [-1.02, 3.79, 23.83], [-6.24, 1.88, 24.56], [-6.24, 5.7, 24.56], [-3.97, 2.1, 24.65], [-3.97, 5.48, 24.65], [-0.86, 1.81, 26.7], [-0.94, 5.91, 26.54], [-3.16, 1.81, 26.8], [-3.21, 5.79, 26.81], [-4.16, 0.01, 27.78], [-0.11, 0.01, 27.52], [-6.38, 3.64, 28.27], [-3.6, 3.79, 27.91], [-0.76, 7.3, 29.53], [-3.06, 0.23, 30.45], [-3.45, 3.72, 29.98], [-1.49, 3.38, 30.85], [-6.81, 2.28, 30.5], [-6.37, 6.06, 31.12], [-4.61, 2.19, 30.91], [-4.15, 5.47, 30.94], [-7.13, 1.7, 7.41], [-7.13, 5.9, 7.4], [-9.2, 1.82, 8.17], [-9.2, 5.77, 8.16], [-10.46, 0.01, 8.04], [-6.33, 0.01, 8.41], [-0.06, 3.81, 8.58], [-10.0, 3.79, 8.8], [-6.77, 0.0, 10.53], [-9.32, 0.0, 10.49], [-9.4, 3.8, 10.86], [-7.27, 3.79, 11.02], [-12.5, 1.87, 11.71], [-12.49, 5.71, 11.71], [-10.22, 2.07, 11.82], [-10.22, 5.52, 11.82], [-7.1, 1.69, 13.85], [-7.1, 5.89, 13.85], [-9.37, 1.91, 13.95], [-9.37, 5.67, 13.95], [-10.39, 0.0, 14.68], [-6.27, 0.0, 14.87], [-12.46, 3.79, 15.06], [-9.92, 3.79, 15.13], [-6.8, 0.0, 16.96], [-9.33, 0.0, 17.02], [-9.4, 3.79, 17.21], [-7.27, 3.79, 17.41], [-12.49, 1.88, 18.14], [-12.49, 5.7, 18.14], [-10.22, 2.1, 18.23], [-10.22, 5.48, 18.23], [-7.1, 1.69, 20.27], [-7.1, 5.89, 20.27], [-9.37, 1.91, 20.37], [-9.37, 5.67, 20.37], [-10.39, 0.0, 21.1], [-6.27, 0.0, 21.29], [-12.46, 3.79, 21.48], [-9.92, 3.79, 21.55], [-6.8, 0.0, 23.38], [-9.33, 0.0, 23.44], [-9.4, 3.79, 23.63], [-7.27, 3.79, 23.83], [-12.49, 1.88, 24.56], [-12.49, 5.7, 24.56], [-10.22, 2.1, 24.65], [-10.22, 5.48, 24.65], [-7.13, 1.63, 26.62], [-7.05, 5.77, 26.76], [-9.38, 1.94, 26.79], [-9.34, 5.7, 26.78], [-10.46, 0.03, 27.41], [-6.29, 7.56, 27.64], [-0.14, 3.93, 28.17], [-9.9, 3.81, 28.02], [-6.99, 0.15, 29.72], [-9.41, 7.42, 29.75], [-9.8, 3.93, 30.12], [-7.87, 4.13, 30.99], [-0.28, 1.47, 30.75], [-0.48, 5.27, 30.47], [-10.68, 2.2, 31.15], [-10.79, 5.71, 30.9], [-9.9, 2.86, 43.0], [-8.72, 3.95, 42.12], [-7.54, 5.05, 41.12], [-7.54, 5.05, 39.14], [-7.54, 5.05, 37.15], [-9.94, 2.89, 36.16], [-8.76, 4.0, 35.2], [-8.62, 4.03, 33.16], [-11.68, 5.02, 43.0], [-10.5, 6.11, 42.12], [-9.32, 7.22, 41.12], [-9.32, 7.21, 39.14], [-9.32, 7.2, 37.14], [-11.72, 5.07, 36.16], [-10.54, 6.16, 35.17], [-10.56, 6.03, 33.11], [-10.79, 0.15, 43.0], [-9.61, 1.24, 42.12], [-8.43, 2.35, 41.12], [-8.43, 2.34, 39.14], [-8.44, 2.34, 37.14], [-10.82, 0.18, 36.16], [-9.62, 1.26, 35.18], [-9.69, 1.32, 33.1], [-1.86, 4.48, 43.0], [-0.68, 5.57, 42.12], [-12.0, 6.68, 41.12], [-12.0, 6.67, 39.14], [-11.99, 6.67, 37.14], [-1.89, 4.53, 36.16], [-0.72, 5.64, 35.2], [-0.76, 5.64, 33.05], [-0.97, 7.19, 43.0], [-12.29, 0.7, 42.12], [-11.11, 1.8, 41.12], [-11.11, 1.8, 39.14], [-11.11, 1.79, 37.13], [-1.0, 7.23, 36.17], [-12.32, 0.73, 35.23], [-12.4, 0.68, 33.14], [-0.08, 2.31, 43.0], [-11.39, 3.41, 42.12], [-10.22, 4.51, 41.12], [-10.22, 4.5, 39.14], [-10.22, 4.49, 37.13], [-0.12, 2.35, 36.16], [-11.45, 3.47, 35.19], [-11.38, 3.3, 33.15], [-4.54, 3.94, 43.0], [-3.36, 5.03, 42.12], [-2.18, 6.14, 41.12], [-2.18, 6.13, 39.14], [-2.18, 6.12, 37.14], [-4.56, 3.99, 36.18], [-3.38, 5.1, 35.18], [-3.49, 5.18, 33.13], [-3.65, 6.65, 43.0], [-2.47, 0.16, 42.12], [-1.29, 1.26, 41.12], [-1.29, 1.26, 39.14], [-1.28, 1.26, 37.14], [-3.67, 6.7, 36.18], [-2.5, 0.22, 35.22], [-2.54, 0.24, 33.09], [-2.75, 1.77, 43.0], [-1.57, 2.87, 42.12], [-0.4, 3.97, 41.12], [-0.4, 3.96, 39.14], [-0.4, 3.96, 37.13], [-2.78, 1.82, 36.17], [-1.62, 2.92, 35.17], [-1.65, 3.02, 33.1], [-7.22, 3.4, 43.0], [-6.04, 4.49, 42.12], [-4.86, 5.6, 41.12], [-4.86, 5.59, 39.14], [-4.85, 5.59, 37.14], [-7.26, 3.43, 36.18], [-6.07, 4.53, 35.25], [-6.07, 4.67, 33.24], [-6.33, 6.1, 43.0], [-5.14, 7.2, 42.12], [-3.97, 0.72, 41.12], [-3.97, 0.71, 39.14], [-3.96, 0.72, 37.14], [-6.36, 6.16, 36.19], [-5.17, 7.28, 35.25], [-5.26, 7.3, 33.18], [-5.43, 1.23, 43.0], [-4.25, 2.32, 42.12], [-3.07, 3.43, 41.12], [-3.08, 3.42, 39.14], [-3.06, 3.42, 37.14], [-5.46, 1.29, 36.18], [-4.29, 2.39, 35.19], [-4.34, 2.38, 33.14], [-9.0, 5.56, 43.0], [-7.82, 6.66, 42.12], [-6.65, 0.18, 41.12], [-6.65, 0.17, 39.14], [-6.64, 0.18, 37.15], [-9.05, 5.6, 36.17], [-7.88, 6.72, 35.24], [-7.89, 6.77, 33.12], [-8.11, 0.69, 43.0], [-6.93, 1.78, 42.12], [-5.75, 2.89, 41.12], [-5.75, 2.88, 39.14], [-5.75, 2.89, 37.14], [-8.14, 0.73, 36.18], [-6.97, 1.83, 35.23], [-6.99, 1.84, 33.08]], "relaxed_positions_A": [[-0.88, 1.7, 7.41], [-0.89, 5.9, 7.4], [-2.95, 1.82, 8.17], [-2.96, 5.77, 8.16], [-4.21, 0.01, 8.04], [-0.08, 0.01, 8.41], [-6.31, 3.81, 8.58], [-3.75, 3.79, 8.8], [-0.52, 0.0, 10.53], [-3.07, 0.0, 10.49], [-3.15, 3.8, 10.86], [-1.02, 3.79, 11.02], [-6.25, 1.87, 11.71], [-6.24, 5.71, 11.71], [-3.97, 2.07, 11.82], [-3.97, 5.52, 11.82], [-0.85, 1.69, 13.85], [-0.85, 5.89, 13.85], [-3.12, 1.91, 13.95], [-3.12, 5.67, 13.95], [-4.14, 0.0, 14.68], [-0.02, 0.0, 14.87], [-6.21, 3.79, 15.06], [-3.67, 3.79, 15.13], [-0.55, 0.0, 16.96], [-3.08, 0.0, 17.02], [-3.15, 3.79, 17.21], [-1.02, 3.79, 17.41], [-6.24, 1.88, 18.14], [-6.24, 5.7, 18.14], [-3.97, 2.1, 18.23], [-3.97, 5.48, 18.23], [-0.85, 1.69, 20.27], [-0.85, 5.89, 20.27], [-3.12, 1.91, 20.37], [-3.12, 5.67, 20.37], [-4.14, 0.0, 21.1], [-0.02, 0.0, 21.29], [-6.21, 3.79, 21.48], [-3.67, 3.79, 21.55], [-0.55, 0.0, 23.38], [-3.08, 0.0, 23.44], [-3.15, 3.79, 23.63], [-1.02, 3.79, 23.83], [-6.24, 1.88, 24.56], [-6.24, 5.7, 24.56], [-3.97, 2.1, 24.65], [-3.97, 5.48, 24.65], [-0.85, 1.8, 26.71], [-0.94, 5.88, 26.54], [-3.15, 1.82, 26.8], [-3.2, 5.77, 26.81], [-4.14, 0.01, 27.79], [-0.09, -0.01, 27.49], [-6.39, 3.6, 28.35], [-3.58, 3.78, 27.94], [-0.72, 7.28, 29.49], [-3.0, 0.18, 30.54], [-3.45, 3.69, 30.01], [-1.49, 3.35, 30.89], [-6.83, 2.24, 30.58], [-6.41, 6.08, 31.16], [-4.62, 2.16, 30.93], [-4.19, 5.45, 30.99], [-7.13, 1.7, 7.41], [-7.13, 5.9, 7.4], [-9.2, 1.82, 8.17], [-9.2, 5.77, 8.16], [-10.46, 0.01, 8.04], [-6.33, 0.01, 8.41], [-0.06, 3.81, 8.58], [-10.0, 3.79, 8.8], [-6.77, 0.0, 10.53], [-9.32, 0.0, 10.49], [-9.4, 3.8, 10.86], [-7.27, 3.79, 11.02], [-12.5, 1.87, 11.71], [-12.49, 5.71, 11.71], [-10.22, 2.07, 11.82], [-10.22, 5.52, 11.82], [-7.1, 1.69, 13.85], [-7.1, 5.89, 13.85], [-9.37, 1.91, 13.95], [-9.37, 5.67, 13.95], [-10.39, 0.0, 14.68], [-6.27, 0.0, 14.87], [-12.46, 3.79, 15.06], [-9.92, 3.79, 15.13], [-6.8, 0.0, 16.96], [-9.33, 0.0, 17.02], [-9.4, 3.79, 17.21], [-7.27, 3.79, 17.41], [-12.49, 1.88, 18.14], [-12.49, 5.7, 18.14], [-10.22, 2.1, 18.23], [-10.22, 5.48, 18.23], [-7.1, 1.69, 20.27], [-7.1, 5.89, 20.27], [-9.37, 1.91, 20.37], [-9.37, 5.67, 20.37], [-10.39, 0.0, 21.1], [-6.27, 0.0, 21.29], [-12.46, 3.79, 21.48], [-9.92, 3.79, 21.55], [-6.8, 0.0, 23.38], [-9.33, 0.0, 23.44], [-9.4, 3.79, 23.63], [-7.27, 3.79, 23.83], [-12.49, 1.88, 24.56], [-12.49, 5.7, 24.56], [-10.22, 2.1, 24.65], [-10.22, 5.48, 24.65], [-7.11, 1.63, 26.62], [-7.02, 5.75, 26.77], [-9.36, 1.95, 26.79], [-9.32, 5.68, 26.78], [-10.44, 0.02, 27.36], [-6.26, 7.55, 27.62], [-0.15, 3.95, 28.24], [-9.89, 3.81, 28.04], [-7.0, 0.14, 29.7], [-9.4, 7.33, 29.64], [-9.79, 3.93, 30.14], [-7.86, 4.12, 31.02], [-0.29, 1.43, 30.76], [-0.49, 5.26, 30.55], [-10.73, 2.24, 31.25], [-10.78, 5.72, 30.94], [-9.91, 2.88, 43.04], [-8.72, 3.97, 42.16], [-7.55, 5.08, 41.16], [-7.55, 5.07, 39.18], [-7.56, 5.07, 37.18], [-9.95, 2.92, 36.18], [-8.77, 4.02, 35.22], [-8.62, 4.04, 33.16], [-11.69, 5.04, 43.04], [-10.51, 6.14, 42.16], [-9.33, 7.24, 41.16], [-9.33, 7.23, 39.18], [-9.34, 7.22, 37.18], [-11.73, 5.09, 36.19], [-10.55, 6.18, 35.2], [-10.55, 6.07, 33.14], [-10.8, 0.17, 43.04], [-9.62, 1.27, 42.16], [-8.44, 2.37, 41.16], [-8.44, 2.36, 39.18], [-8.46, 2.36, 37.18], [-10.83, 0.2, 36.19], [-9.64, 1.28, 35.2], [-9.7, 1.33, 33.13], [-1.87, 4.5, 43.04], [-0.69, 5.6, 42.16], [-12.01, 6.7, 41.16], [-12.01, 6.69, 39.18], [-12.0, 6.69, 37.18], [-1.9, 4.55, 36.19], [-0.73, 5.65, 35.24], [-0.74, 5.67, 33.06], [-0.98, 7.21, 43.04], [-12.3, 0.72, 42.16], [-11.12, 1.83, 41.16], [-11.12, 1.82, 39.18], [-11.12, 1.81, 37.17], [-1.01, 7.24, 36.21], [-12.34, 0.76, 35.25], [-12.41, 0.71, 33.15], [-0.09, 2.34, 43.04], [-11.4, 3.43, 42.16], [-10.23, 4.54, 41.16], [-10.23, 4.53, 39.18], [-10.23, 4.51, 37.17], [-0.13, 2.38, 36.19], [-11.47, 3.5, 35.22], [-11.39, 3.35, 33.18], [-4.55, 3.96, 43.04], [-3.37, 5.06, 42.16], [-2.19, 6.16, 41.16], [-2.19, 6.15, 39.18], [-2.19, 6.14, 37.19], [-4.57, 4.0, 36.2], [-3.39, 5.12, 35.21], [-3.49, 5.19, 33.16], [-3.66, 6.67, 43.04], [-2.48, 0.18, 42.16], [-1.3, 1.29, 41.16], [-1.3, 1.28, 39.18], [-1.3, 1.28, 37.18], [-3.68, 6.72, 36.21], [-2.5, 0.23, 35.26], [-2.52, 0.23, 33.13], [-2.76, 1.8, 43.04], [-1.58, 2.89, 42.16], [-0.41, 3.99, 41.16], [-0.41, 3.99, 39.18], [-0.4, 3.98, 37.17], [-2.79, 1.84, 36.2], [-1.63, 2.94, 35.2], [-1.65, 3.05, 33.13], [-7.23, 3.42, 43.04], [-6.05, 4.51, 42.16], [-4.87, 5.62, 41.16], [-4.87, 5.61, 39.18], [-4.87, 5.6, 37.18], [-7.27, 3.45, 36.21], [-6.08, 4.54, 35.26], [-6.07, 4.66, 33.24], [-6.33, 6.13, 43.04], [-5.15, 7.22, 42.16], [-3.98, 0.75, 41.16], [-3.98, 0.74, 39.18], [-3.97, 0.74, 37.18], [-6.37, 6.17, 36.21], [-5.17, 7.29, 35.27], [-5.29, 7.28, 33.2], [-5.44, 1.25, 43.04], [-4.26, 2.35, 42.16], [-3.08, 3.45, 41.16], [-3.08, 3.44, 39.18], [-3.08, 3.44, 37.17], [-5.48, 1.3, 36.21], [-4.3, 2.39, 35.22], [-4.34, 2.34, 33.16], [-9.01, 5.59, 43.04], [-7.83, 6.68, 42.16], [-6.65, 0.2, 41.16], [-6.66, 0.2, 39.18], [-6.65, 0.19, 37.19], [-9.06, 5.63, 36.2], [-7.9, 6.74, 35.26], [-7.87, 6.78, 33.14], [-8.12, 0.71, 43.04], [-6.94, 1.81, 42.16], [-5.76, 2.91, 41.16], [-5.76, 2.9, 39.18], [-5.76, 2.91, 37.18], [-8.16, 0.75, 36.21], [-6.98, 1.85, 35.25], [-7.0, 1.84, 33.09]], "largest_force_eV_per_A": 0.033}, "run_times": ["structure search with the learned potential PET-MAD and D3 (240 atoms): 643 s on 16 vCPUs (AMD EPYC).", "r²SCAN+rVV10 potentials and edges of a bulk crystal in our DFT code (16 atoms): 8 s on 16 vCPUs (AMD EPYC).", "HSE06 band edges of a bulk crystal in our DFT code (16 atoms): 9 s on 16 vCPUs (AMD EPYC).", "r²SCAN+rVV10 relaxation of a slab in our DFT code, 3 runs (112 to 240 atoms): 125 to 839 s each on 16 vCPUs (AMD EPYC, Intel Xeon).", "r²SCAN+rVV10 single point of a slab in our DFT code (240 atoms): 472 s on 60 vCPUs (AMD EPYC).", "r²SCAN+rVV10 single point of a slab in our DFT code, 2 runs (112 to 128 atoms): 79 to 271 s each on 16 vCPUs (AMD EPYC)."]}